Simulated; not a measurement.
{"capacitor": "A film of tetragonal (P4mm) BaTiO₃ (001), 17 cation planes thick, ending in TiO₂, at the polar bulk's lattice, between Ru-ended RuAl(001) electrodes", "model": "It's a periodic stack at 0 K, which starts as one domain with abrupt, coherent interfaces, though the search may move their outermost anions. One slab of the electrode joins the film's top to the next image's bottom, which shorts the capacitor. The cell's area is 15.7 Å², each plane has 1 of the film's cations, and the electrodes are strained onto it. All but three planes at each face of the film move sideways as one, so in its middle the octahedra can't tilt, nor the film polarise in its plane. Each electrode is centred on the fourfold axis of a simple perovskite's cell, and the stack is held to whatever symmetry it has.", "method": "Plane-wave PAW DFT in VASP 6.6.1 at 520 eV, with 6 irreducible k-points, Gaussian smearing of 0.15 eV and no spin. For each face the learned potential PET-MAD proposed structures, from the registries that keep a simple perovskite's fourfold axis, at one orientation of the electrode. The whole stack's atoms and its third cell vector were then relaxed in r²SCAN+rVV10, with PET-MAD proposing the steps. Every other method is a single point on that structure. A barrier is the distance from the Fermi level to the film's band edge, extrapolated to its outermost cations along the straight line of the electrostatic potential at its middle's atoms, whose slope is the field. In a polar (001) fluorite that line is fitted with a tail from each face, which falls to 31% a plane, so its field is the one that the middle would have without the faces' distortions. r²SCAN+rVV10's edges are those of a crystal that repeats the film's middle, on a Γ-centred mesh and without spin–orbit coupling. Each other method's edges are those, moved by its difference from r²SCAN+rVV10 in the bulk. r²SCAN+rVV10, PBEsol, LDA and RPBE, whose gaps are too small, are each self-consistent in the whole stack, as is TASK, whose gap is wider. The values with HSE06's edges keep r²SCAN+rVV10's potential and Fermi level in the stack. Here HSE06 is also self-consistent in the whole stack, electrode included, on a coarser mesh of 3 irreducible k-points, of 4×4, with its exact exchange on 2×2. Its difference from r²SCAN+rVV10 on that mesh is added to r²SCAN+rVV10's values on the usual one. A hybrid isn't reliable in metals, so neither HSE06 value is a reference for the other. As a second code, Quantum ESPRESSO 7.5 repeats PBEsol on the same structure and k-points, with PseudoDojo's norm-conserving pseudopotentials at 84 Ry.", "known_errors": "These ideal interfaces miss our marks against measured ones, which are rough, oxidised and full of defects. Our 52 barriers with HSE06's edges are a mean of 0.6 eV (28%) off, counting three that we couldn't calculate as wholly wrong, and their changes between electrodes 0.47 eV (94%), with 71% of signs right. In GaN the Fermi level always came out too near the valence band, by up to 1.2 eV. In our own tests, HSE06 in the whole stack differed from its edges alone by a mean of 0.15 eV, and by up to 0.7 (25%). An electrode twice as thick moved two stacks' barriers by up to 0.07 eV (3%), and Quantum ESPRESSO matched VASP's PBEsol barriers to a mean of 0.01 eV (under 1%). Faces of nearly the same energy can have very different barriers, and the search can miss a lower one. Between HfO₂, Hf₀.₅Zr₀.₅O₂ and ZrO₂ on one electrode, beyond the usual shift between those films, 30% of the barriers differed by over 0.25 eV (14% of their mean), and the worst by 2.5 eV, which can reverse the change on switching. So such a difference may come from the face that was found, and not from the film or electrode.", "numerical_checks": "The relaxation took 6 DFT points, and left a largest force of 0.016 eV/Å. A single point with spin ended with moments of up to 0.67 µB, on Ru, and an energy 0.102 eV a cell lower. A finer k-mesh moves PBEsol's barriers by up to 0.044 eV (2.4% of its gap), and the voltage across the film from -0.615 to -0.528 V (by 14%). Spin moves r²SCAN+rVV10's barriers by up to 0.052 eV (2.3% of its gap), and the voltage across the film from -0.676 to -0.654 V (by 3%).", "doubts": ["The electrode is strained by up to 5.9%.", "Some of these results are doubtful; see the notes after them."], "the_film's_bulk": {"lattice": "stress-free", "atoms_in_its_cell": 5, "that_cell's_r²SCAN+rVV10_edges_A": [3.965, 3.965, 4.061], "angles_deg": [90.0, 90.0, 90.0], "gaps_eV": {"r²SCAN+rVV10": 2.23, "PBEsol": 1.83, "LDA": 1.78, "RPBE": 1.91, "TASK": 2.62, "HSE06": 3.33}, "the_polar_phase's_r²SCAN+rVV10_polarisation_across_the_film_uC_per_cm2": 34.4, "its_PBEsol_optical_permittivity": 5.65}, "the_electrodes": {"crystal": "CsCl-type RuAl", "face": "Ru-ended RuAl(001)", "r²SCAN+rVV10_bulk_a_b_c_A": [2.981, 2.981, 2.981], "principal_strains_to_fit_the_film_percent": [-5.9, -5.9], "atomic_planes": 7, "atoms_in_its_first_plane": {"Ru": 2}}, "outcome_polarised_upwards": "It stays polar, with 76% of the bulk's polarisation across its middle.", "barriers_at_the_bottom_and_top_eV": {"HSE06's edges on r²SCAN+rVV10's line-up": {"for_electrons": [0.99, 0.32], "for_holes": [2.32, 3.0]}, "r²SCAN+rVV10": {"for_electrons": [0.6, -0.07], "for_holes": [1.61, 2.28]}, "PBEsol": {"for_electrons": [0.45, -0.17], "for_holes": [1.36, 1.98]}, "LDA": {"for_electrons": [0.42, -0.18], "for_holes": [1.34, 1.94]}, "RPBE": {"for_electrons": [0.49, -0.15], "for_holes": [1.4, 2.04]}, "TASK": {"for_electrons": [0.75, -0.01], "for_holes": [1.86, 2.62]}, "HSE06 in the whole stack": {"for_electrons": [1.07, 0.24], "for_holes": [2.24, 3.08]}, "PBEsol in Quantum ESPRESSO": {"for_electrons": [0.45, -0.17], "for_holes": [1.36, 1.98]}}, "barriers_on_the_coarser_mesh_eV": {"r²SCAN+rVV10": {"for_electrons": [0.53, -0.09], "for_holes": [1.68, 2.3]}, "HSE06": {"for_electrons": [1.0, 0.22], "for_holes": [2.32, 3.1]}}, "notes_on_the_results": {"doubts": ["In this stack, in r²SCAN+rVV10 a band edge at a face is past the Fermi level, so carriers have spilled into the film. ", "The whole stack's exact exchange is on a halved mesh. "]}, "run_times": ["search for an interface's structure with the learned potential PET-MAD, 2 runs (32 atoms): 24 to 25 s each on 8 vCPUs (Intel Xeon).", "first relaxation of a capacitor with the learned potential PET-MAD (57 atoms): 12 s on 8 vCPUs (AMD EPYC).", "PBEsol single points of a capacitor, and of a crystal that repeats its film's middle, in Quantum ESPRESSO (57 atoms): 771 s on 32 vCPUs (AMD EPYC)."]}